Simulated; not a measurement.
{"material": "P-1 Te₃SeO₈(001) on P-3m1 CaMg₂Sb₂(0001)", "family": "junctions of semiconductors and insulators", "design": {"substrate": "CaMg2Sb2", "film": "Te3SeO8", "fit": 1}, "method": "One abrupt interface between two stoichiometric slabs in vacuum, at 0 K, with the film strained to the substrate. Indices are on the axes of each space group's standard setting. Each crystal was relaxed beforehand in r²SCAN+rVV10 in VASP. The learned potential PET-MAD ranked its faces and endings, and with D3 chose the arrangement, and but for magnetic metals and some other magnets set the film's thinning and inner displacements and each slab's far face, which DFT holds as they are. r²SCAN+rVV10 in our DFT code (PAW, 480 eV, dipole correction) relaxed up to 6 Å on each side of the interface, and the same atoms of each slab alone, for up to three pairs of endings. The values are those of the pair with the highest work of separation less the cost of its two cuts, which is the potential's less what the bare slabs gain in DFT. Band edges are those of the unstrained bulk crystals in HSE06, plus any spin–orbit shift from r²SCAN in VASP, lined up by the atoms' potentials in each slab's middle, and followed to the interface along any field there.", "check_against_measurements": {"summary": "The valence offsets were compared with published measurements on 103 pairs, whatever face was measured, and the conduction offsets on 40, many of them derived from measured gaps. They were 0.91 and 0.93 eV off (root mean square). Half of the valence offsets were within 0.38 eV, but 19 missed by over 1 eV, and the worst by 3.9 eV. Sorted afterwards, those with a face that is said to be made neutral by a partly filled plane, or with a warning of a field, did no better than predicting no change, and those with a gap of over 6 eV were about 1.2 eV off. The work and the dipole are unchecked. About a fifth of the library was added after this comparison: most of its magnets, ordered alloys and semimetals, every crystal of over 24 atoms, and those with Pr, Nd or a noble gas.", "properties": {"valence offset": {"bar": "missed, with a mean error in a change of 0.92 eV, against a bar of 0.35 and 1.76 for predicting no change", "least_change_taken_as_resolved": "0.95 eV"}, "conduction offset": {"bar": "missed, with a mean error in a change of 0.70 eV, against a bar of 0.35 and 1.42 for predicting no change", "least_change_taken_as_resolved": "0.95 eV"}}}, "warnings": ["Nothing tests how far the two crystals would react in time, or whether this interface could be grown. Other faces, endings or oxygen contents can give very different values."], "substrate": {"formula": "CaMg2Sb2", "space_group": "P-3m1", "lattice_lengths_A": [4.652, 4.652, 7.538], "face": "(0001)", "cells_in_the_ending": 1, "outer_planes_before_relaxing": "Mg, Sb at 0.9 Å, Ca at 2.8 Å", "on_the_relaxed_bare_face": "each element's outermost atom lies at a depth of 0.0 Å for Mg, 0.6 Å for Sb and 2.6 Å for Ca", "hse06_gap_eV": 1.17, "r2scan_rvv10_gap_without_spin_orbit_coupling_eV": 1.15, "spin_orbit_coupling_included": true, "bare_ionisation_energy_eV": 3.87, "bare_electron_affinity_eV": 2.7}, "film": {"formula": "Te3SeO8", "space_group": "P-1", "lattice_lengths_A": [4.82, 6.884, 11.48], "face": "(001)", "cells_in_the_ending": 1, "outer_planes_before_relaxing": "SeO, O at 0.8 Å, TeO₂ at 1.5 Å, TeO₂ at 2.8 Å", "on_the_relaxed_bare_face": "each element's outermost atom lies at a depth of 0.0 Å for O, 0.2 Å for Se and 1.3 Å for Te", "note": "The lattice lengths are the unstrained crystal's, and the bare levels the strained film's.", "hse06_gap_eV": 3.92, "r2scan_rvv10_gap_without_spin_orbit_coupling_eV": 3.23, "spin_orbit_coupling_included": true, "bare_ionisation_energy_eV": 6.78, "bare_electron_affinity_eV": 2.87}, "fit": "3 cells of Te₃SeO₈(001) on 5 of CaMg₂Sb₂(0001), with [100] along [11-20], in 93.7 Å² and 219 atoms; the film is strained by +3.9% and −3.5% in the plane and +0.6% along its normal", "values": {"valence_offset_eV": -3.43, "conduction_offset_eV": -0.69, "work_of_separation_J_per_m2": 0.44, "shortest_distance_across_A": 2.06, "interface_dipole_eV": -0.52, "alignment": "staggered (type II), with the lower conduction edge in Te₃SeO₈ and the higher valence edge in CaMg₂Sb₂"}, "standard_errors": {}, "definitions": {"valence_offset_eV": "The film's valence edge less the substrate's.", "conduction_offset_eV": "The film's conduction edge less the substrate's.", "work_of_separation_J_per_m2": "The energy to part the interface into two relaxed slabs, with the film still strained.", "shortest_distance_across_A": "The shortest distance between an atom of the substrate and one of the film.", "interface_dipole_eV": "How far joining raises the film's levels against the substrate's, from where a common vacuum level puts them."}, "search": ["the learned potential PET-MAD, with D3's dispersion, relaxed 32 placings, and has a work of separation of 0.63 J/m² for this one", "CaMg₂Sb₂ ends, before relaxing and in one cell of its face, in Mg, Sb at 0.9 Å, Ca at 2.8 Å", "Te₃SeO₈ ends, before relaxing and in one cell of its face, in SeO, O at 0.8 Å, TeO₂ at 1.5 Å, TeO₂ at 2.8 Å"], "other_endings": [], "bonding": "shortest distance across 2.06 Å (O–Mg, the film's atom first); contacts within 1.17 times their covalent radii and 0.7 Å of both atoms' shortest: O–Mg 3.2 per nm² at 2.06–2.07 Å, Se–Mg 1.1 per nm² at 2.99 Å", "structure": {"cell_A": [[4.652, 0.0, 0.0], [-2.326, 20.143, 0.0], [0.0, 0.0, 57.6]], "symbols": "Mg Sb Ca Sb Mg Mg Sb Ca Sb Mg Mg Sb Ca Sb Mg Mg Sb Ca Sb Mg Mg Sb Ca Sb Mg Mg Sb Ca Sb Mg Mg Sb Ca Sb Mg Mg Sb Ca Sb Mg Mg Sb Ca Sb Mg Mg Sb Ca Sb Mg Mg Sb Ca Sb Mg Mg Sb Ca Sb Mg Mg Sb Ca Sb Mg Mg Sb Ca Sb Mg Mg Sb Ca Sb Mg O Se O Te O O Te O O Te O O O O Te O O Te O O Te O Se O O Se O Te O O Te O O Te O O O O Te O O Te O O Te O Se O O Se O Te O O Te O O Te O O O O Te O O Te O O Te O Se O O Se O Te O O Te O O Te O O O O Te O O Te O O Te O Se O O Se O Te O O Te O O Te O O O O Te O O Te O O Te O Se O O Se O Te O O Te O O Te O O O O Te O O Te O O Te O Se O", "substrate_atoms": 75, "positions_from_the_learned_potential_A": [[2.32, 1.35, 7.16], [-0.0, 2.69, 7.76], [0.0, 0.0, 9.71], [2.33, 1.34, 11.54], [0.0, 2.69, 12.47], [2.33, 1.34, 14.44], [0.0, 2.69, 15.37], [0.0, 0.0, 17.22], [2.33, 1.34, 19.08], [0.0, 2.69, 20.0], [2.33, 1.34, 21.98], [-0.01, 2.68, 22.88], [2.29, 20.13, 24.8], [2.26, 1.24, 26.65], [-0.03, 2.55, 27.48], [-0.0, 5.38, 7.16], [2.32, 6.72, 7.76], [2.33, 4.03, 9.71], [0.0, 5.37, 11.54], [2.33, 6.71, 12.47], [0.0, 5.37, 14.44], [2.33, 6.71, 15.37], [2.33, 4.03, 17.22], [0.0, 5.37, 19.08], [2.33, 6.71, 20.0], [0.0, 5.37, 21.98], [2.32, 6.69, 22.86], [2.31, 3.92, 24.82], [-0.03, 5.32, 26.64], [2.3, 6.76, 27.1], [2.32, 9.4, 7.16], [-0.0, 10.75, 7.76], [0.0, 8.06, 9.71], [2.33, 9.4, 11.54], [0.0, 10.74, 12.47], [2.33, 9.4, 14.44], [0.0, 10.74, 15.37], [0.0, 8.06, 17.22], [2.33, 9.4, 19.08], [0.0, 10.74, 20.0], [2.33, 9.4, 21.98], [0.01, 10.76, 22.88], [0.0, 8.02, 24.64], [2.34, 9.42, 26.3], [0.0, 10.78, 27.07], [-0.0, 13.43, 7.16], [2.32, 14.77, 7.76], [2.33, 12.09, 9.71], [0.0, 13.43, 11.54], [2.33, 14.77, 12.47], [0.0, 13.43, 14.44], [2.33, 14.77, 15.37], [2.33, 12.09, 17.22], [0.0, 13.43, 19.08], [2.33, 14.77, 20.0], [0.0, 13.43, 21.98], [2.32, 14.78, 22.86], [2.4, 12.23, 24.79], [0.21, 13.51, 26.77], [2.63, 14.94, 27.69], [2.32, 17.46, 7.16], [-0.0, 18.8, 7.76], [0.0, 16.12, 9.71], [2.33, 17.46, 11.54], [0.0, 18.8, 12.47], [2.33, 17.46, 14.44], [0.0, 18.8, 15.37], [0.0, 16.11, 17.22], [2.33, 17.46, 19.08], [0.0, 18.8, 20.0], [2.33, 17.46, 21.98], [-0.01, 18.8, 22.86], [-0.02, 16.1, 24.8], [2.24, 17.47, 26.43], [-0.13, 18.68, 27.63], [1.03, 10.54, 50.44], [2.3, 9.41, 50.19], [1.49, 8.01, 49.64], [2.43, 5.25, 49.09], [-0.58, 6.22, 49.04], [3.04, 10.0, 48.79], [0.27, 7.64, 47.82], [0.57, 10.77, 47.64], [1.62, 6.32, 47.54], [2.12, 10.5, 46.46], [1.65, 8.65, 46.46], [-0.49, 6.72, 46.18], [0.98, 11.04, 45.01], [3.48, 9.14, 44.8], [3.01, 7.3, 44.76], [-1.13, 11.49, 43.66], [-0.12, 7.02, 43.58], [0.2, 10.16, 43.39], [2.06, 7.87, 42.44], [1.08, 11.57, 42.18], [0.36, 5.85, 42.14], [-1.01, 9.83, 41.54], [2.79, 8.43, 41.0], [-0.61, 7.27, 40.77], [1.28, 5.57, 39.23], [0.21, 11.13, 39.0], [-0.64, 9.73, 38.46], [0.31, 6.99, 37.86], [1.92, 7.99, 37.81], [3.26, 4.98, 37.56], [2.8, 9.4, 36.6], [0.8, 5.82, 36.42], [-0.52, 8.07, 36.34], [2.32, 5.54, 35.24], [-0.49, 10.42, 35.2], [2.01, 8.52, 34.99], [1.14, 6.13, 33.82], [1.27, 10.93, 33.54], [0.81, 9.05, 33.62], [3.66, 6.6, 32.55], [2.35, 8.84, 32.4], [0.34, 5.26, 32.21], [-0.18, 9.64, 31.19], [1.16, 6.71, 31.0], [2.84, 7.62, 30.99], [3.57, 4.96, 30.52], [0.66, 10.19, 29.83], [1.94, 9.08, 29.67], [3.36, 3.82, 50.44], [-0.03, 2.7, 50.19], [3.81, 1.3, 49.64], [2.43, 18.68, 49.09], [-0.58, 19.65, 49.04], [0.72, 3.28, 48.79], [2.59, 0.92, 47.82], [2.9, 4.06, 47.64], [1.62, 19.74, 47.54], [-0.21, 3.79, 46.46], [3.97, 1.94, 46.46], [1.83, 0.01, 46.18], [3.31, 4.32, 45.01], [1.16, 2.42, 44.8], [0.68, 0.59, 44.76], [1.19, 4.78, 43.66], [2.2, 0.31, 43.58], [2.52, 3.45, 43.39], [4.38, 1.15, 42.44], [3.4, 4.85, 42.18], [0.36, 19.28, 42.14], [1.31, 3.12, 41.54], [0.46, 1.72, 41.0], [1.72, 0.56, 40.77], [1.28, 19.0, 39.23], [2.53, 4.42, 39.0], [1.68, 3.02, 38.46], [2.63, 0.28, 37.86], [4.24, 1.28, 37.81], [-1.39, 18.41, 37.56], [0.48, 2.68, 36.6], [0.8, 19.25, 36.42], [1.81, 1.35, 36.34], [2.32, 18.97, 35.24], [1.84, 3.71, 35.2], [4.34, 1.81, 34.99], [1.29, 19.49, 33.65], [3.65, 4.21, 33.55], [3.17, 2.37, 33.59], [-0.93, 20.04, 32.37], [0.04, 2.12, 32.33], [0.38, 18.66, 32.13], [2.24, 2.76, 31.14], [1.31, 20.03, 30.89], [0.57, 0.96, 30.9], [-0.61, 18.23, 29.56], [2.87, 3.58, 29.8], [4.3, 2.62, 29.49], [-1.29, 17.25, 50.44], [-0.03, 16.13, 50.19], [-0.84, 14.72, 49.64], [0.11, 11.96, 49.09], [1.74, 12.93, 49.04], [0.72, 16.71, 48.79], [2.59, 14.35, 47.82], [-1.75, 17.48, 47.64], [-0.71, 13.03, 47.54], [-0.21, 17.22, 46.46], [-0.68, 15.37, 46.46], [1.83, 13.44, 46.18], [-1.34, 17.75, 45.01], [1.16, 15.85, 44.8], [0.68, 14.01, 44.76], [1.19, 18.21, 43.66], [2.2, 13.73, 43.58], [2.52, 16.88, 43.39], [-0.27, 14.58, 42.44], [-1.25, 18.28, 42.18], [2.69, 12.57, 42.14], [1.31, 16.54, 41.54], [0.46, 15.14, 41.0], [1.72, 13.99, 40.77], [-1.05, 12.29, 39.23], [2.53, 17.84, 39.0], [1.68, 16.45, 38.46], [2.63, 13.7, 37.86], [-0.41, 14.71, 37.81], [0.94, 11.69, 37.56], [0.48, 16.11, 36.6], [3.12, 12.54, 36.42], [1.81, 14.78, 36.34], [-0.01, 12.26, 35.24], [1.84, 17.14, 35.2], [-0.31, 15.24, 34.99], [-1.19, 12.8, 33.8], [-0.69, 17.69, 33.81], [-1.38, 15.93, 33.57], [1.36, 13.26, 32.44], [0.1, 15.56, 32.25], [2.68, 11.82, 32.24], [2.64, 17.31, 31.56], [-1.12, 13.25, 30.97], [0.49, 14.18, 30.96], [1.42, 11.63, 30.41], [2.64, 17.27, 29.84], [-1.49, 15.66, 29.53]], "relaxed_positions_A": [[2.32, 1.35, 7.16], [-0.0, 2.69, 7.76], [0.0, 0.0, 9.71], [2.33, 1.34, 11.54], [0.0, 2.69, 12.47], [2.33, 1.34, 14.44], [0.0, 2.69, 15.37], [0.0, 0.0, 17.22], [2.33, 1.34, 19.08], [0.0, 2.69, 20.0], [2.33, 1.34, 21.98], [-0.01, 2.69, 22.93], [2.31, 20.13, 24.81], [2.29, 1.26, 26.76], [0.0, 2.61, 27.47], [-0.0, 5.38, 7.16], [2.32, 6.72, 7.76], [2.33, 4.03, 9.71], [0.0, 5.37, 11.54], [2.33, 6.71, 12.47], [0.0, 5.37, 14.44], [2.33, 6.71, 15.37], [2.33, 4.03, 17.22], [0.0, 5.37, 19.08], [2.33, 6.71, 20.0], [0.0, 5.37, 21.98], [2.32, 6.69, 22.9], [2.3, 3.96, 24.81], [-0.05, 5.37, 26.77], [2.27, 6.8, 27.16], [2.32, 9.4, 7.16], [-0.0, 10.75, 7.76], [0.0, 8.06, 9.71], [2.33, 9.4, 11.54], [0.0, 10.74, 12.47], [2.33, 9.4, 14.44], [0.0, 10.74, 15.37], [0.0, 8.06, 17.22], [2.33, 9.4, 19.08], [0.0, 10.74, 20.0], [2.33, 9.4, 21.98], [0.01, 10.77, 22.91], [-0.01, 8.02, 24.64], [2.33, 9.45, 26.36], [-0.01, 10.79, 26.97], [-0.0, 13.43, 7.16], [2.32, 14.77, 7.76], [2.33, 12.09, 9.71], [0.0, 13.43, 11.54], [2.33, 14.77, 12.47], [0.0, 13.43, 14.44], [2.33, 14.77, 15.37], [2.33, 12.09, 17.22], [0.0, 13.43, 19.08], [2.33, 14.77, 20.0], [0.0, 13.43, 21.98], [2.33, 14.79, 22.92], [2.36, 12.22, 24.73], [0.29, 13.52, 26.93], [2.68, 14.9, 27.71], [2.32, 17.46, 7.16], [-0.0, 18.8, 7.76], [0.0, 16.12, 9.71], [2.33, 17.46, 11.54], [0.0, 18.8, 12.47], [2.33, 17.46, 14.44], [0.0, 18.8, 15.37], [0.0, 16.11, 17.22], [2.33, 17.46, 19.08], [0.0, 18.8, 20.0], [2.33, 17.46, 21.98], [-0.0, 18.8, 22.92], [-0.0, 16.13, 24.82], [2.24, 17.48, 26.62], [-0.11, 18.73, 27.7], [1.0, 10.54, 50.38], [2.26, 9.41, 50.13], [1.45, 8.01, 49.58], [2.4, 5.25, 49.03], [-0.62, 6.22, 48.99], [3.01, 10.0, 48.73], [0.23, 7.64, 47.76], [0.54, 10.77, 47.58], [1.58, 6.31, 47.49], [2.08, 10.5, 46.41], [1.61, 8.65, 46.4], [-0.53, 6.72, 46.12], [0.95, 11.03, 44.95], [3.45, 9.14, 44.74], [2.97, 7.3, 44.7], [-1.17, 11.49, 43.6], [-0.16, 7.02, 43.52], [0.16, 10.16, 43.34], [2.02, 7.87, 42.38], [1.04, 11.57, 42.13], [0.33, 5.85, 42.08], [-1.05, 9.83, 41.49], [2.75, 8.43, 40.95], [-0.64, 7.27, 40.71], [1.24, 5.57, 39.18], [0.17, 11.13, 38.94], [-0.68, 9.73, 38.4], [0.27, 6.99, 37.8], [1.88, 7.99, 37.76], [3.23, 4.98, 37.5], [2.77, 9.39, 36.55], [0.76, 5.82, 36.36], [-0.55, 8.06, 36.28], [2.28, 5.54, 35.18], [-0.52, 10.42, 35.14], [1.98, 8.52, 34.93], [1.13, 6.1, 33.78], [1.29, 10.92, 33.51], [0.82, 9.05, 33.52], [3.67, 6.58, 32.53], [2.36, 8.81, 32.37], [0.33, 5.23, 32.16], [-0.14, 9.58, 31.19], [1.15, 6.69, 31.01], [2.84, 7.58, 30.96], [3.52, 4.94, 30.57], [0.67, 10.12, 29.8], [1.91, 8.96, 29.65], [3.32, 3.82, 50.38], [-0.06, 2.7, 50.13], [3.78, 1.29, 49.58], [2.4, 18.67, 49.03], [-0.62, 19.64, 48.99], [0.68, 3.28, 48.73], [2.56, 0.92, 47.76], [2.86, 4.05, 47.58], [1.58, 19.74, 47.49], [-0.24, 3.79, 46.41], [3.94, 1.94, 46.4], [1.8, 0.01, 46.12], [3.28, 4.32, 44.95], [1.12, 2.42, 44.74], [0.65, 0.58, 44.7], [1.16, 4.78, 43.6], [2.17, 0.3, 43.52], [2.49, 3.45, 43.34], [4.35, 1.15, 42.38], [3.37, 4.85, 42.13], [0.33, 19.28, 42.08], [1.28, 3.11, 41.49], [0.43, 1.71, 40.95], [1.68, 0.56, 40.71], [1.24, 19.0, 39.18], [2.5, 4.41, 38.94], [1.65, 3.02, 38.4], [2.6, 0.27, 37.8], [4.21, 1.27, 37.76], [-1.42, 18.4, 37.5], [0.44, 2.68, 36.55], [0.76, 19.25, 36.36], [1.77, 1.35, 36.28], [2.28, 18.97, 35.18], [1.8, 3.7, 35.14], [4.31, 1.81, 34.93], [1.26, 19.5, 33.63], [3.64, 4.2, 33.53], [3.17, 2.36, 33.5], [-0.93, 20.03, 32.32], [0.04, 2.09, 32.31], [0.36, 18.65, 32.1], [2.24, 2.71, 31.11], [1.31, 19.99, 30.87], [0.56, 0.94, 30.84], [-0.62, 18.26, 29.65], [2.88, 3.56, 29.77], [4.34, 2.65, 29.5], [-1.33, 17.25, 50.38], [-0.06, 16.13, 50.13], [-0.87, 14.72, 49.58], [0.07, 11.96, 49.03], [1.71, 12.93, 48.99], [0.68, 16.71, 48.73], [2.56, 14.35, 47.76], [-1.79, 17.48, 47.58], [-0.74, 13.03, 47.49], [-0.24, 17.22, 46.41], [-0.71, 15.37, 46.4], [1.8, 13.44, 46.12], [-1.38, 17.75, 44.95], [1.12, 15.85, 44.74], [0.65, 14.01, 44.7], [1.16, 18.2, 43.6], [2.17, 13.73, 43.52], [2.49, 16.88, 43.34], [-0.3, 14.58, 42.38], [-1.28, 18.28, 42.13], [2.65, 12.57, 42.08], [1.28, 16.54, 41.49], [0.43, 15.14, 40.95], [1.68, 13.98, 40.71], [-1.08, 12.29, 39.18], [2.5, 17.84, 38.94], [1.65, 16.44, 38.4], [2.6, 13.7, 37.8], [-0.44, 14.7, 37.76], [0.9, 11.69, 37.5], [0.44, 16.11, 36.55], [3.09, 12.54, 36.36], [1.77, 14.78, 36.28], [-0.04, 12.26, 35.18], [1.8, 17.13, 35.14], [-0.35, 15.24, 34.93], [-1.2, 12.79, 33.75], [-0.71, 17.69, 33.82], [-1.41, 15.95, 33.47], [1.35, 13.24, 32.32], [0.09, 15.52, 32.24], [2.68, 11.84, 32.17], [2.69, 17.26, 31.62], [-1.1, 13.22, 30.91], [0.46, 14.22, 30.86], [1.46, 11.52, 30.37], [2.65, 17.24, 29.83], [-1.42, 15.63, 29.58]], "largest_force_eV_per_A": 0.054}, "run_times": ["structure search with the learned potential PET-MAD and D3 (219 atoms): 980 s on 16 vCPUs (AMD EPYC).", "r²SCAN+rVV10 potentials and edges of a bulk crystal in our DFT code, 2 runs (5 to 24 atoms): 6 to 10 s each on 16 vCPUs (AMD EPYC, Intel Xeon).", "HSE06 band edges of a bulk crystal in our DFT code, 2 runs (5 to 24 atoms): 7 to 25 s each on 16 vCPUs (AMD EPYC).", "r²SCAN+rVV10 relaxation of a slab in our DFT code, 3 runs (75 to 219 atoms): 34 to 1,393 s each on 16 vCPUs (AMD EPYC, Intel Xeon).", "r²SCAN+rVV10 single point of a slab in our DFT code, 3 runs (75 to 219 atoms): 44 to 790 s each on 16 vCPUs (AMD EPYC, Intel Xeon)."]}